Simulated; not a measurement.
{"step": "Al(CH3)2ClF* → Al(CH3)2F* + Cl*", "face": "Al₃Ta(110)", "method": "r²SCAN+rVV10 single points in two plane-wave PAW programs, our DFT code and VASP 6.6.1 (at 600 eV, mostly on its GW or hard potentials, with real-space projectors and from a rough start in RPBE), on a saddle and the minima on its two sides, as rev-vdW-DF2 made them from a learned potential's path. They share the slab of 84 atoms, the k-mesh and the smearing. Both values are without spin, so that they can be compared. rev-vdW-DF2 found no moment at the saddle, though r²SCAN may have a lower, magnetic state. The minima needn't be the lowest states of the reactants and products, and a star marks what is adsorbed. This tests the programs, and says nothing of the functional's own error.", "bonded": {"before": "Cl to 1 Al; F to 1 Al", "top": "Cl to 1 Al; F to 1 Al", "after": "Al to 2 Al; Cl to 1 Al; F to 1 Al"}, "top_above_the_minimum_before_it_eV": {"our DFT code": 0.722, "VASP": 0.727, "difference": "0.005 eV, 0.7% of their mean size"}, "top_above_the_minimum_after_it_eV": {"our DFT code": 0.092, "VASP": 0.108, "difference": "0.016 eV, of values near zero"}, "run_times": ["r²SCAN+rVV10 single point on a slab in our DFT code, with a search for lower electronic states, 3 runs (95 atoms): 144 to 365 s each on 16 vCPUs (AMD EPYC, Intel Xeon)."]}